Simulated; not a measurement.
{"formula": "Mg2NbNi9", "space_group": "P4/mmm", "property": "magnetic ground state among collinear orders", "method": {"name": "r²SCAN", "program": "dft", "known_error": "On metals of V to Ni other than oxides and halides in our tests, it told rightly whether a magnet has a net moment or is an antiferromagnet in 82 of 96, made strong magnets' net moments 14% too large on average, and gave moments to 13 of 22 that have no magnetic order. Its competing phases and elements may have used any of our builds. Put on one zero, their energies agreed within 0.13 meV per atom in nine of ten, but about one magnetic run in fifty ended in another state."}, "notes": ["The moments are spins alone, and a site's is that within a sphere whose radius is about 0.4 of its atom's shortest bond.", "A label such as Ni2 counts that element's sites, in the structure's order.", "Moments that are too large can reverse the polarisation's sign, as they do in iron.", "In our tests r²SCAN made most magnetic metals' net moments too large, a few by over half. A weak moment can be several times too large, and even a large one may not be real."], "caution": "Some of these results are doubtful; see the notes after them.", "structure": {"cell": {"a": 3.622, "c": 10.807}, "sites": [["Mg", "2g", 0, 0, 0.3346], ["Nb", "1a", 0, 0, 0], ["Ni", "1c", 0.5, 0.5, 0], ["Ni", "2e", 0, 0.5, 0.5], ["Ni", "2h", 0.5, 0.5, 0.3331], ["Ni", "4i", 0, 0.5, 0.1654]], "relaxed_in": "r²SCAN", "starting_structure": "a guess, made by putting other elements into a structure that a learned potential had relaxed, and scaling its cell"}, "values": {"magnetic_order": "ferromagnetic", "kind_of_order_is_decided_in_this_method": false, "net_moment_μB_per_formula_unit": 2.22, "magnetisation_T": 0.18, "site_moments_μB": {"Nb": -0.06, "Ni2": 0.58, "Ni3": 0.49, "Ni4": 0.15}, "spin_polarisation_at_fermi_level_percent": -62, "list_of_orders": [{"order": "parallel spins", "energy_meV_per_magnetic_atom": 0}, {"order": "spins opposed in none of the Ni2–Ni3 pairs at 2.56 Å, all of the Ni4–Ni4 pairs at 3.58 Å and none of the Ni3–Ni3 pairs at 3.61 Å", "energy_meV_per_magnetic_atom": 1.6}, {"order": "spins opposed in none of the Ni4–Ni4 pairs at 3.58 Å and all of the Ni3–Ni3 pairs at 3.61 Å (0.2 to 0.5 μB on only 3/4 of the Ni)", "energy_meV_per_magnetic_atom": 44}]}, "ground_state": {"method": "r²SCAN", "program": "dft", "energy_above_hull_meV_per_atom": 39}, "notes_on_the_results": {"notes": ["By their coarse meshes of k-points, the list's energies can be several meV off.", "The polarisation is averaged over about 0.1 eV, and is negative since it favours the minority spin.", "The magnetic order is undecided, since the lowest states are too close to rank with confidence. One of them has opposed spins and no net moment, and the values are for another.", "This is the lowest state found from 14 collinear starts. The list's distances and energies, per magnetic atom, are from rougher runs with fewer k-points, on the structure relaxed from parallel spins. With the full k-points, and relaxed only where that promised a gain, the best other state lies 1.6 meV per magnetic atom higher. The list leaves out further states, from +45 up. The atoms that count as magnetic here are 4/9 of the Ni."]}}